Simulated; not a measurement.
{"formula": "Zn3B7O13F", "space_group": "R3c", "property": "lattice thermal conductivity", "of": {"temperature_K": 600}, "method": {"name": "the phonons' Boltzmann equation with three-phonon, four-phonon and isotope scattering, and wave-like tunnelling between branches, on forces from r²SCAN", "program": "The DFT code, phono3py 4.13 and FourPhonon 1.3, with our own scripts for the force constants", "known_error": "In our test of r²SCAN near 300 K on 44 crystals that are bonded in three dimensions, it lay typically 13% above single crystals' measured values and 50% above polycrystals', and one in ten was off by a factor of 2."}, "notes": ["The crystal is taken as perfectly ordered, and any mixing of its elements on one kind of site, as in a solid solution, would usually lower the conductivity, and greatly if their masses differ widely.", "The conductivity is a mean over directions, for the perfect lattice as it is at 0 K, whether or not that survives to this temperature.", "The force constants were fitted to the forces in 48 randomly displaced supercells, with Born charges found by perturbation theory with r²SCAN.", "The strongest bonds set the cubic forces' share, which says little of a loosely held atom.", "The carriers' medians are weighted by the heat that each mode carries, and that of the free path needn't be the product of the other two. These medians follow whichever modes still carry the heat, so more scattering can raise them.", "Branches are counted from the lowest at each wavevector.", "The phonons' mesh has 225 wavevectors, and a listed mode's share of the heat is that of all its equivalent wavevectors together. The modes nearest Γ also stand for the longer waves that the mesh misses, so their shares, and those of the lowest frequencies, depend on the mesh.", "Tunnelling between branches is in the conductivity, and is left out of the shares of the heat and of the medians.", "Wavevectors q are in the reciprocal axes of the conventional cell.", "The remaining notes are on the crystal's structure and ground state.", "The gap in r²SCAN is typically 20 to 30% too narrow, by our tests."], "values": {"conductivity_W_per_m_K": 3.5, "conductivity_by_axis_W_per_m_K": {"a": 3.4, "b": 3.4, "c": 3.9}, "isotopically_pure_conductivity_W_per_m_K": 3.6, "conductivity_in_100_nm_grains_W_per_m_K": 2.9, "conductivity_by_axis_within_one_100_nm_grain_W_per_m_K": {"a": 2.8, "b": 2.8, "c": 2.9}, "frequency_below_which_heat_is_carried_in_100_nm_grains_cm-1": {"50%": 83, "90%": 630}, "percent_of_heat_by_the_lowest_three_branches_in_100_nm_grains": 63, "lattice_thermal_diffusivity_mm2_per_s": 0.96, "isochoric_heat_capacity_MJ_per_m3_K": 3.68, "heat_carriers": {"median_free_path_nm": 27, "median_speed_km_per_s": 4.4, "median_lifetime_ps": 4.9, "percent_of_heat_capacity_that_carries_half_the_heat": 0.25}, "frequency_below_which_heat_is_carried_cm-1": {"50%": 75, "90%": 527}, "percent_of_heat_by_frequency_cm-1": {"0 to 100": 73, "100 to 200": 6, "200 to 300": 4, "300 to 400": 4, "400 to 500": 3, "500 to 600": 3, "600 to 700": 2, "700 to 800": 1, "over 800": 5}, "percent_of_heat_by_branch": {"1": 30, "2": 23, "3": 20, "4": 1, "5": 1, "6": 1, "7 to 144": 25}, "modes_that_carry_the_most_heat": [{"branch": 1, "at": "q = (1/5, 0, 0)", "equivalent_wavevectors": 6, "frequency_cm-1": 44, "speed_km_per_s": 4.6, "lifetime_ps": 17, "percent_of_heat": 8.2}, {"branch": 3, "at": "q = (0, 0, 1/3)", "equivalent_wavevectors": 2, "frequency_cm-1": 42, "speed_km_per_s": 7.7, "lifetime_ps": 28, "percent_of_heat": 6.5}, {"branch": 3, "at": "q = (1/5, 0, 0)", "equivalent_wavevectors": 6, "frequency_cm-1": 78, "speed_km_per_s": 7.6, "lifetime_ps": 4.6, "percent_of_heat": 6.0}, {"branch": 1, "at": "q = (1/5, 0, 1/3)", "equivalent_wavevectors": 6, "frequency_cm-1": 51, "speed_km_per_s": 4.4, "lifetime_ps": 13, "percent_of_heat": 4.4}, {"branch": 1, "at": "q = (0, 0, 1/3)", "equivalent_wavevectors": 2, "frequency_cm-1": 26, "speed_km_per_s": 4.8, "lifetime_ps": 43, "percent_of_heat": 3.9}, {"branch": 2, "at": "q = (0, 0, 1/3)", "equivalent_wavevectors": 2, "frequency_cm-1": 26, "speed_km_per_s": 4.8, "lifetime_ps": 43, "percent_of_heat": 3.9}, {"branch": 2, "at": "q = (0, 1/5, 1/3)", "equivalent_wavevectors": 6, "frequency_cm-1": 49, "speed_km_per_s": 4.4, "lifetime_ps": 11, "percent_of_heat": 3.8}, {"branch": 2, "at": "q = (1/5, 0, 0)", "equivalent_wavevectors": 6, "frequency_cm-1": 46, "speed_km_per_s": 4.8, "lifetime_ps": 7.0, "percent_of_heat": 3.5}], "heat_capacity_weighted_anharmonic_linewidth_percent_of_frequency": 3.2, "cubic_forces_at_classical_thermal_displacements_percent_of_harmonic": 16, "four_phonon_percent_of_heat_carrying_phonons_scattering": 10, "tunnelling_percent_of_conductivity": 33}, "structure": {"cell": {"a": 8.462, "c": 21.126}, "sites": [["Zn", "18b", 0.0554, 0.5275, 0], ["B", "6a", 0, 0, 0.111], ["B", "18b", 0.0055, 0.5025, 0.2575], ["B", "18b", 0.1026, 0.2053, 0.9791], ["O", "6a", 0, 0, 0.4965], ["O", "18b", 0.0232, 0.2223, 0.9203], ["O", "18b", 0.0246, 0.4364, 0.6956], ["O", "18b", 0.0661, 0.3733, 0.1376], ["O", "18b", 0.1625, 0.0024, 0.6129], ["F", "6a", 0, 0, 0.3033]], "relaxed_in": "r²SCAN", "starting_structure": "a guess, made by putting other elements into another crystal's structure, and relaxing or resizing it with learned potentials"}, "ground_state": {"method": "r²SCAN", "program": "dft", "energy_above_hull_meV_per_atom": 0, "magnetic_order": "none"}, "notes_on_the_results": {"notes": ["The conductivity would be 9% higher without four-phonon scattering, and unchanged in the relaxation-time approximation.", "Our own correction for the longest sound waves, which phono3py's mesh samples poorly, gives 11% of the conductivity.", "The grains' walls are taken to scatter every phonon. The conductivity in grains includes 1.2 W/(m K) of tunnelling, which was calculated again with the walls' scattering added to the modes' widths. The values by axis within one grain include tunnelling.", "Tunnelling isn't calculated again for the mean values without four-phonon scattering and with one isotope of each element, but is held at 1.2 W/(m K).", "By the fitted force constants, the lowest optical mode at Γ is 100 cm⁻¹, with 93% of its kinetic energy on Zn; and the lowest mode of the waves that double the cell, at q = (0, 0, 3/2), is 87 cm⁻¹, moving the atoms mostly perpendicular to c, with 70% of its kinetic energy on Zn and 20% on O. A mode can be low because its atoms are heavy, so these shares needn't show which atom is held most loosely.", "A separate calculation of its harmonic spectrum, by frozen waves, found no imaginary mode at its own wavevectors."]}, "run_times": {"this_property": ["Drawing of randomly displaced supercells: 5 s on 4 vCPUs (AMD EPYC).", "r²SCAN single point, 52 runs: from 6 s (144 atoms, 2 k-points) to 51 s (240 atoms, 4 k-points) on 16 vCPUs, summing to 17 min.", "r²SCAN DFPT permittivity and Born charges with their ground state (48 atoms, 3×3×3 k-mesh, further k-points of its own for the field's response): 20 s on 16 vCPUs (Intel Xeon).", "phono3py and FourPhonon, phonon Boltzmann transport with three-phonon scattering and randomly sampled four-phonon processes, after a fit of force constants to given forces (48 atoms, 225 three-phonon q-points): 12 min on 16 vCPUs (AMD EPYC).", "Together these used 7.8 vCPU-hours."]}}